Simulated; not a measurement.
{"formula": "Rb2TiHF7", "space_group": "P2_1/m", "property": "Bader charges", "method": {"name": "r²SCAN, with Bader's analysis of the density", "program": "our DFT code", "known_error": "In our tests on over 100 crystals, our DFT code's and VASP's mean charges of an element differed by 0.01 e in the median, and by about 0.3 e at most, in perchlorates, where our DFT code's match a calculation with all the electrons."}, "notes": ["Sites are numbered by element in the order of the structure's list, and are given only where an element's atoms differ by 0.05 e or more.", "A Bader charge is not an oxidation state: in a salt it's usually smaller, and in an alloy it also counts how the atoms share the space.", "Our own script averages the atoms' charges, and gives any maximum of the density on a bond between two like atoms of a non-metal or metalloid to those atoms.", "The remaining notes are on the crystal's structure and ground state.", "The gap of a halide in r²SCAN is typically 25 to 35% too narrow, by our tests."], "values": {"mean_charges_e": {"Rb": 0.93, "Ti": 2.54, "H": 0.75, "F": -0.74}, "charges_of_unlike_sites_e": {"F1": -0.73, "F2": -0.73, "F3": -0.79, "F4": -0.72, "F5": -0.73}, "mean_basin_volumes_Å3": {"Rb": 25.4, "Ti": 6.5, "H": 1.0, "F": 16.6}}, "structure": {"cell": {"a": 6.512, "b": 6.108, "c": 9.057, "beta": 99.97}, "sites": [["Rb", "2e", 0.1771, 0.25, 0.1613], ["Rb", "2e", 0.7681, 0.25, 0.5117], ["Ti", "2e", 0.3076, 0.25, 0.7135], ["H", "2e", 0.6482, 0.25, 0.9485], ["F", "2e", 0.2187, 0.25, 0.5048], ["F", "2e", 0.4136, 0.25, 0.9232], ["F", "2e", 0.7966, 0.25, 0.9506], ["F", "4f", 0.1104, 0.0352, 0.73], ["F", "4f", 0.4971, 0.5335, 0.3109]], "relaxed_in": "r²SCAN", "starting_structure": "a guess, made by putting other elements into another crystal's structure, and relaxing or resizing it with learned potentials"}, "ground_state": {"method": "r²SCAN", "program": "our DFT code", "energy_above_hull_meV_per_atom": 1, "magnetic_order": "none"}, "run_times": {"this_property": ["Our DFT code, r²SCAN single point with Bader charges (22 atoms, 120 k-points): 11 s on 16 vCPUs (AMD EPYC)."]}}